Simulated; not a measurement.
{"series": "Adsorption of H2S and the thiols, RSH, on hydroxylated monoclinic HfO₂(-111), with 2.3 terminal OH and 2.3 bridging OH per nm²", "what_changes": "the group R", "about": "These values are gathered from the members' own records, and the series may have further members that aren't given here. A pair of members is compared in the methods that have both. The methods disagree on it if two put it in opposite orders, each by more than any stated margin, and it's otherwise too close to tell if one is within that margin. Signs are counted likewise. A percentage is null where the mean size is within the margin. Agreement between methods doesn't show that they're right.", "quantities": [{"quantity": "adsorption energy, in eV", "methods_and_checks": ["Plane-wave PAW DFT, with one adsorbate in a periodic slab's cell. A learned potential proposed the poses, r²SCAN+rVV10 relaxed the best, and the other functionals took its lowest structure, which they relaxed again on metals and left as it was elsewhere, so another form may be lower in them. Each value is for the lowest structure found in which the adsorbate stays whole, counted from the clean slab and the free adsorbate, and is negative for binding. A member that reacted in every start, or in effect in its lowest structure, is missing. Reactions weren't searched for and no barrier was calculated, so a member with no remark on a lower product may be only metastable too. Members can also differ in their cell, as each one's coverage shows, and unlike surfaces in their slab's thickness and in how fully they're ended."], "members": [{"member": "H2S", "note": "0.8 per nm²; S bonded to the surface's Hf at 2.82 Å, hydrogen-bonded; its class is unchecked against measurements", "r²SCAN+rVV10": -0.95, "rev-vdW-DF2": -0.83, "RPBE-D3": -0.8, "HSE06-D3": -0.99, "ωB97M-V": -0.89}, {"member": "MeSH", "note": "0.8 per nm²; S bonded to the surface's Hf at 2.80 Å, hydrogen-bonded; its class is unchecked against measurements", "r²SCAN+rVV10": -1.05, "rev-vdW-DF2": -0.92, "RPBE-D3": -0.88, "HSE06-D3": -1.11, "ωB97M-V": -1.02}, {"member": "EtSH", "note": "0.8 per nm²; S bonded to the surface's Hf at 2.81 Å, hydrogen-bonded; its class is unchecked against measurements", "r²SCAN+rVV10": -1.12, "rev-vdW-DF2": -0.97, "RPBE-D3": -0.96, "HSE06-D3": -1.19, "ωB97M-V": -1.1}, {"member": "BuSH", "note": "0.8 per nm²; S bonded to the surface's Hf at 2.85 Å, hydrogen-bonded; its class is unchecked against measurements", "r²SCAN+rVV10": -1.26, "rev-vdW-DF2": -1.06, "RPBE-D3": -1.09, "HSE06-D3": -1.35, "ωB97M-V": -1.27}, {"member": "HexSH", "note": "0.8 per nm²; S bonded to the surface's Hf at 2.82 Å, hydrogen-bonded; its class is unchecked against measurements", "r²SCAN+rVV10": -1.44, "rev-vdW-DF2": -1.18, "RPBE-D3": -1.22, "HSE06-D3": -1.55, "ωB97M-V": -1.48}, {"member": "PhSH", "note": "0.8 per nm²; S bonded to the surface's Hf at 2.88 Å, hydrogen-bonded; its class is unchecked against measurements", "r²SCAN+rVV10": -1.34, "rev-vdW-DF2": -1.11, "RPBE-D3": -1.16, "HSE06-D3": -1.5, "ωB97M-V": -1.37}], "agreement": {"margin": 0.05, "all methods": {"on_each_member's_sign": {"agree": 6, "disagree": 0}, "on_each_pair's_order": {"agree": 12, "disagree": 0, "too_close_to_tell": 3}}, "rev-vdW-DF2 against r²SCAN+rVV10": {"on_each_member's_sign": {"agree": 6, "disagree": 0}, "on_each_pair's_order": {"agree": 13, "disagree": 0, "too_close_to_tell": 2}, "mean_difference": 0.182, "mean_absolute_difference_as_percent_of_the_mean_size": 15.2, "mean_absolute_difference_in_changes_between_members_as_percent_of_their_mean_size": 30.3}, "RPBE-D3 against r²SCAN+rVV10": {"on_each_member's_sign": {"agree": 6, "disagree": 0}, "on_each_pair's_order": {"agree": 15, "disagree": 0}, "mean_difference": 0.175, "mean_absolute_difference_as_percent_of_the_mean_size": 14.7, "mean_absolute_difference_in_changes_between_members_as_percent_of_their_mean_size": 11.8}, "HSE06-D3 against r²SCAN+rVV10": {"on_each_member's_sign": {"agree": 6, "disagree": 0}, "on_each_pair's_order": {"agree": 14, "disagree": 0, "too_close_to_tell": 1}, "mean_difference": -0.0883, "mean_absolute_difference_as_percent_of_the_mean_size": 7.4, "mean_absolute_difference_in_changes_between_members_as_percent_of_their_mean_size": 22.3}, "ωB97M-V against r²SCAN+rVV10": {"on_each_member's_sign": {"agree": 6, "disagree": 0}, "on_each_pair's_order": {"agree": 15, "disagree": 0}, "mean_difference": 0.005, "mean_absolute_difference_as_percent_of_the_mean_size": 2.7, "mean_absolute_difference_in_changes_between_members_as_percent_of_their_mean_size": 20.5}}}]}